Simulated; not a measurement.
{"formula": "Y5Pd6", "space_group": "Cmmm", "property": "Bader charges", "method": {"name": "r²SCAN, with Bader's analysis of the density", "program": "our DFT code", "known_error": "In our tests on over 100 crystals, our DFT code's and VASP's mean charges of an element differed by 0.01 e in the median, and by about 0.3 e at most, in perchlorates, where our DFT code's match a calculation with all the electrons."}, "notes": ["Sites are numbered by element in the order of the structure's list, and are given only where an element's atoms differ by 0.05 e or more.", "A Bader charge is not an oxidation state: in a salt it's usually smaller, and in an alloy it also counts how the atoms share the space.", "Our own script averages the atoms' charges, and gives any maximum of the density on a bond between two like atoms of a non-metal or metalloid to those atoms.", "Electrons between the atoms, as in an electride, count as an atom's unless the density has a maximum there."], "values": {"mean_charges_e": {"Y": 1.69, "Pd": -1.41}, "charges_of_unlike_sites_e": {"Y1": 1.81, "Y2": 1.66, "Y3": 1.66, "Pd1": -1.62, "Pd2": -1.47, "Pd3": -1.14}, "mean_basin_volumes_Å3": {"Y": 16.1, "Pd": 26.8}}, "structure": {"cell": {"a": 4.325, "b": 29.58, "c": 3.769}, "sites": [["Y", "2a", 0, 0, 0], ["Y", "4i", 0, 0.3831, 0], ["Y", "4j", 0, 0.1987, 0.5], ["Pd", "4i", 0, 0.2811, 0], ["Pd", "4j", 0, 0.0993, 0.5], ["Pd", "4j", 0, 0.4564, 0.5]], "relaxed_in": "r²SCAN", "starting_structure": "a guess, made by putting other elements into a known structure and scaling its cell"}, "ground_state": {"method": "r²SCAN", "program": "our DFT code", "energy_above_hull_meV_per_atom": 53, "magnetic_order": "none"}, "run_times": {"this_property": ["Our DFT code, r²SCAN single point with Bader charges (11 atoms, 384 k-points): 52 s on 4 vCPUs (AMD EPYC)."]}}